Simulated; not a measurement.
{"formula": "Ta3WMo8", "space_group": "Immm", "property": "plasma frequency and Fermi velocity", "method": {"name": "r²SCAN", "program": "The DFT code and BoltzTraP2 26.3.1", "known_error": "In our tests on 28 metals, its plasma frequencies missed the measured ones by 13% in the median and were mostly too high, most of all in the magnets Fe and FeSn, at 1.7 and 2.6 times the measured."}, "notes": ["The sums over the Fermi surface are at 300 K, without spin–orbit coupling. The plasma frequency is Drude's, unscreened. All electrons are taken to have one mean free path λ, which isn't calculated. Correlations that make electrons heavier are left out."], "caution": "Some of these results are doubtful; see the notes after them.", "structure": {"cell": {"a": 4.498, "b": 9.01, "c": 9.57}, "sites": [["Ta", "2a", 0, 0, 0], ["Ta", "4h", 0, 0.2501, 0.5], ["W", "2d", 0.5, 0, 0.5], ["Mo", "4i", 0, 0, 0.332], ["Mo", "4j", 0.5, 0, 0.1708], ["Mo", "8l", 0, 0.2519, 0.1696]], "relaxed_in": "r²SCAN", "starting_structure": "a guess, made by putting other elements into another crystal's structure, and relaxing or resizing it with learned potentials"}, "values": {"plasma_frequency_eV": 6.21, "rms_fermi_velocity_1e5_m_per_s": 7.34, "resistivity_times_mean_free_path_1e-16_ohm_m2": 10.3, "lowest_plasma_frequency_eV": 6.0, "highest_plasma_frequency_eV": 6.44, "resistivity_times_mean_free_path_along_best_axis_1e-16_ohm_m2": 10.2, "resistivity_times_mean_free_path_along_worst_axis_1e-16_ohm_m2": 10.5}, "ground_state": {"method": "r²SCAN", "program": "dft", "energy_above_hull_meV_per_atom": 0, "magnetic_order": "none"}, "notes_on_the_results": {"notes": ["The plasma frequency is 6.44 eV along b, 6.19 along a and 6.00 along c, with a root mean square of 6.21. On their own k-mesh, these sums have 0.44 states per eV and atom at the Fermi level.", "The resistivity times λ is 10.2 × 10⁻¹⁶ Ω m² along b, 10.4 along a and 10.5 along c, with a harmonic mean of 10.3.", "A check of the slopes at some points suggests that the interpolation makes the plasma frequency about 3% too low."]}, "run_times": {"this_property": ["r²SCAN single point with band energies, 23 runs (12 atoms, 288 k-points): from 11 s (bands at 72 k-points) to 46 s (bands at 1,079 k-points) on 16 vCPUs, summing to 13 min.", "BoltzTraP2, band interpolation and Boltzmann transport, 4 runs (12 atoms, 8 bands): from 5 s (72 irreducible k-points) to 22 s (1,319 irreducible k-points) on 4 vCPUs (AMD EPYC), summing to 50 s.", "BoltzTraP2, band interpolation and Boltzmann transport, 2 runs (12 atoms, 8 bands): 49 s (3,872 irreducible k-points) and 5.8 min (9,708 irreducible k-points) on 32 vCPUs (AMD EPYC).", "Together these used 7.1 vCPU-hours."]}}